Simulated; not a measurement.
{"material": "P6₃/mmc MoTe₂(0001) on F-43m SiC(111)B", "family": "junctions of semiconductors and insulators", "design": {"substrate": "SiC", "film": "MoTe2", "fit": 1}, "method": "One abrupt interface between two stoichiometric slabs in vacuum, at 0 K, with the film strained to the substrate. Indices are on the axes of each space group's standard setting. Each crystal was relaxed beforehand in r²SCAN+rVV10 in VASP. The learned potential PET-MAD ranked its faces and endings, and with D3 chose the arrangement, and but for magnetic metals and some other magnets set the film's thinning and inner displacements and each slab's far face, which DFT holds as they are. r²SCAN+rVV10 in our DFT code (PAW, 480 eV, dipole correction) relaxed up to 6 Å on each side of the interface, and the same atoms of each slab alone, for up to three pairs of endings. The values are those of the pair with the highest work of separation less the cost of its two cuts, which is the potential's less what the bare slabs gain in DFT. Band edges are those of the unstrained bulk crystals in HSE06, plus any spin–orbit shift from r²SCAN in VASP, lined up by the atoms' potentials in each slab's middle, and followed to the interface along any field there.", "check_against_measurements": {"summary": "The valence offsets were compared with published measurements on 103 pairs, whatever face was measured, and the conduction offsets on 40, many of them derived from measured gaps. They were 0.91 and 0.93 eV off (root mean square). Half of the valence offsets were within 0.38 eV, but 19 missed by over 1 eV, and the worst by 3.9 eV. Sorted afterwards, those with a face that is said to be made neutral by a partly filled plane, or with a warning of a field, did no better than predicting no change, and those with a gap of over 6 eV were about 1.2 eV off. The work and the dipole are unchecked. About a fifth of the library was added after this comparison: most of its magnets, ordered alloys and semimetals, every crystal of over 24 atoms, and those with Pr, Nd or a noble gas.", "properties": {"valence offset": {"bar": "missed, with a mean error in a change of 0.92 eV, against a bar of 0.35 and 1.76 for predicting no change", "least_change_taken_as_resolved": "0.95 eV"}, "conduction offset": {"bar": "missed, with a mean error in a change of 0.70 eV, against a bar of 0.35 and 1.42 for predicting no change", "least_change_taken_as_resolved": "0.95 eV"}}}, "known_limit": "Our DFT code often warns that a k-mesh, which is shifted off Γ, lacks the crystal's symmetry. For 107 bulk crystals with that warning, the HSE06 gaps were within 0.1 eV of VASP's. Its effect on the slabs is untested.", "warnings": ["Nothing tests how far the two crystals would react in time, or whether this interface could be grown. Other faces, endings or oxygen contents can give very different values."], "caution": "Some of these results are doubtful; see the notes after them.", "substrate": {"formula": "SiC", "space_group": "F-43m", "lattice_lengths_A": [4.35, 4.35, 4.35], "face": "(111)B", "cells_in_the_ending": 4, "outer_planes_before_relaxing": "Si, C₄ at 1.9 Å, Si₄ at 2.5 Å", "on_the_relaxed_bare_face": "each element's outermost atom lies at a depth of 0.0 Å for Si and 0.9 Å for C", "hse06_gap_eV": 2.22, "r2scan_rvv10_gap_without_spin_orbit_coupling_eV": 1.68, "spin_orbit_coupling_included": false, "bare_ionisation_energy_eV": 5.88, "bare_electron_affinity_eV": 3.66}, "film": {"formula": "MoTe2", "space_group": "P6_3/mmc", "lattice_lengths_A": [3.546, 3.546, 14.239], "face": "(0001)", "cells_in_the_ending": 1, "outer_planes_before_relaxing": "Te, Mo at 1.8 Å", "on_the_relaxed_bare_face": "each element's outermost atom lies at a depth of 0.0 Å for Te and 1.8 Å for Mo", "note": "The lattice lengths are the unstrained crystal's, and the bare levels the strained film's.", "hse06_gap_eV": 1.21, "r2scan_rvv10_gap_without_spin_orbit_coupling_eV": 0.9, "spin_orbit_coupling_included": true, "bare_ionisation_energy_eV": 5.14, "bare_electron_affinity_eV": 3.93}, "fit": "3 cells of MoTe₂(0001) on 4 of SiC(111)B, with [01-10] along [10-1], in 32.8 Å² and 108 atoms; the film is strained by +0.2% and +0.2% in the plane and −0.2% along its normal", "values": {"valence_offset_eV": 0.07, "conduction_offset_eV": -0.94, "work_of_separation_J_per_m2": 0.69, "shortest_distance_across_A": 2.64, "interface_dipole_eV": -0.67, "alignment": "between types I and II, as the two valence edges are nearly level"}, "standard_errors": {"valence_offset_eV": 0.09, "conduction_offset_eV": 0.09, "interface_dipole_eV": 0.09}, "definitions": {"valence_offset_eV": "The film's valence edge less the substrate's.", "conduction_offset_eV": "The film's conduction edge less the substrate's.", "work_of_separation_J_per_m2": "The energy to part the interface into two relaxed slabs, with the film still strained.", "shortest_distance_across_A": "The shortest distance between an atom of the substrate and one of the film.", "interface_dipole_eV": "How far joining raises the film's levels against the substrate's, from where a common vacuum level puts them.", "standard_errors": "Rough allowances for tied endings, a field in a slab, charge in r²SCAN's bands or a semimetal's gap on the k-mesh. They aren't statistical, and leave out the method's own error."}, "search": ["the learned potential PET-MAD, with D3's dispersion, relaxed 32 placings of 2 pairs of endings, and has a work of separation of 0.80 J/m² for this one", "SiC(111)B is made neutral by a partly filled outer plane, and ends, before relaxing and in 4 cells of its face, in Si, C₄ at 1.9 Å, Si₄ at 2.5 Å", "MoTe₂ ends, before relaxing and in one cell of its face, in Te, Mo at 1.8 Å"], "other_endings": ["in the same DFT with SiC ending in C₃, Si₄ at 0.6 Å, C₄ at 2.5 Å, which ranks 0.18 J/m² behind: valence offset +1.09 eV, conduction offset +0.08 eV, dipole −1.43 eV and work of separation 0.70 J/m², with a bare ionisation energy of 7.67 eV for SiC and Te–C nearest across (its joined cell's furthest atom, of Si, moved 0.18 Å; less sure, for a field in a slab and states deep in a bare slab's gap)"], "bonding": "shortest distance across 2.64 Å (Te–Si, the film's atom first); contacts within 1.17 times their covalent radii and 0.7 Å of both atoms' shortest: Te–Si 3.1 per nm² at 2.64 Å", "structure": {"cell_A": [[6.152, 0.0, 0.0], [-3.076, 5.328, 0.0], [0.0, 0.0, 61.44]], "symbols": "Si Si Si C C C C Si Si Si Si C C C C Si Si Si Si C C C C Si Si Si Si C C C C Si Si Si Si C C C C Si Si Si Si C C C C Si Si Si Si C C C C Si Si Si Si C C C C Si Si Si Si C C C C Si Te Mo Te Te Mo Te Te Mo Te Te Mo Te Te Mo Te Te Mo Te Te Mo Te Te Mo Te Te Mo Te Te Mo Te Te Mo Te Te Mo Te", "substrate_atoms": 72, "positions_from_the_learned_potential_A": [[-1.5, 2.64, 6.5], [0.0, 0.04, 6.5], [1.5, 2.64, 6.5], [1.52, 0.9, 6.79], [0.0, 3.52, 6.79], [4.64, 0.9, 6.79], [3.08, 3.55, 6.74], [0.0, 3.56, 8.67], [1.55, 0.88, 8.67], [3.08, 3.55, 8.75], [4.61, 0.88, 8.67], [3.08, 1.77, 9.3], [1.54, 4.44, 9.3], [0.0, 1.78, 9.32], [-1.54, 4.44, 9.3], [1.54, 4.44, 11.2], [3.08, 1.78, 11.2], [-1.54, 4.44, 11.2], [0.0, 1.78, 11.2], [4.61, 2.66, 11.83], [6.15, 0.0, 11.83], [1.54, 2.66, 11.83], [3.08, 0.0, 11.83], [0.0, -0.0, 13.71], [-1.54, 2.66, 13.71], [3.08, -0.0, 13.71], [1.54, 2.66, 13.71], [-0.0, 3.55, 14.34], [1.54, 0.89, 14.34], [3.08, 3.55, 14.34], [4.61, 0.89, 14.34], [1.54, 0.89, 16.23], [0.0, 3.55, 16.23], [4.61, 0.89, 16.23], [3.08, 3.55, 16.23], [1.54, 4.44, 16.85], [3.08, 1.78, 16.85], [-1.54, 4.44, 16.85], [0.0, 1.78, 16.85], [3.08, 1.78, 18.74], [1.54, 4.44, 18.74], [-0.0, 1.78, 18.74], [-1.54, 4.44, 18.74], [0.0, -0.0, 19.36], [-1.54, 2.66, 19.36], [3.08, -0.0, 19.36], [1.54, 2.66, 19.36], [-1.54, 2.66, 21.25], [-3.08, 5.33, 21.25], [1.54, 2.66, 21.25], [-0.0, 5.33, 21.25], [1.54, 0.89, 21.88], [0.0, 3.55, 21.88], [4.61, 0.89, 21.88], [3.08, 3.55, 21.88], [0.01, 3.56, 23.77], [1.54, 0.89, 23.74], [3.06, 3.56, 23.77], [4.61, 0.87, 23.77], [3.07, 1.77, 24.33], [1.54, 4.44, 24.52], [0.01, 1.77, 24.34], [-1.54, 4.45, 24.33], [1.54, 4.44, 26.56], [3.14, 1.81, 26.2], [-1.54, 4.37, 26.2], [-0.07, 1.81, 26.21], [4.61, 2.66, 26.75], [0.1, 0.06, 26.93], [1.54, 2.55, 26.93], [2.97, 0.06, 26.93], [1.54, 0.89, 27.89], [0.5, 2.65, 54.94], [1.53, 0.87, 53.15], [0.5, 2.65, 51.36], [1.52, 0.88, 47.87], [0.5, 2.66, 46.08], [1.52, 0.88, 44.28], [0.5, 2.65, 40.77], [1.52, 0.88, 38.97], [0.5, 2.65, 37.18], [1.53, 0.88, 33.57], [0.38, 2.87, 31.94], [1.53, 0.88, 30.49], [3.58, 4.42, 54.94], [4.6, 2.65, 53.15], [3.58, 4.42, 51.36], [4.6, 2.65, 47.87], [3.58, 4.43, 46.08], [4.6, 2.66, 44.28], [3.58, 4.43, 40.77], [4.6, 2.65, 38.97], [3.58, 4.43, 37.18], [4.6, 2.66, 33.82], [3.46, 4.22, 31.94], [4.61, 2.66, 30.04], [3.58, 0.87, 54.94], [1.53, 4.43, 53.15], [3.58, 0.87, 51.36], [1.52, 4.43, 47.87], [3.58, 0.88, 46.08], [1.52, 4.43, 44.28], [3.58, 0.88, 40.77], [1.52, 4.43, 38.97], [3.58, 0.88, 37.18], [1.53, 4.44, 33.81], [3.83, 0.89, 31.94], [1.53, 4.44, 30.07]], "relaxed_positions_A": [[-1.5, 2.64, 6.5], [0.0, 0.04, 6.5], [1.5, 2.64, 6.5], [1.52, 0.9, 6.79], [0.0, 3.52, 6.79], [4.64, 0.9, 6.79], [3.08, 3.55, 6.74], [0.0, 3.56, 8.67], [1.55, 0.88, 8.67], [3.08, 3.55, 8.75], [4.61, 0.88, 8.67], [3.08, 1.77, 9.3], [1.54, 4.44, 9.3], [0.0, 1.78, 9.32], [-1.54, 4.44, 9.3], [1.54, 4.44, 11.2], [3.08, 1.78, 11.2], [-1.54, 4.44, 11.2], [0.0, 1.78, 11.2], [4.61, 2.66, 11.83], [6.15, 0.0, 11.83], [1.54, 2.66, 11.83], [3.08, 0.0, 11.83], [0.0, 0.0, 13.71], [-1.54, 2.66, 13.71], [3.08, 0.0, 13.71], [1.54, 2.66, 13.71], [0.0, 3.55, 14.34], [1.54, 0.89, 14.34], [3.08, 3.55, 14.34], [4.61, 0.89, 14.34], [1.54, 0.89, 16.23], [0.0, 3.55, 16.23], [4.61, 0.89, 16.23], [3.08, 3.55, 16.23], [1.54, 4.44, 16.85], [3.08, 1.78, 16.85], [-1.54, 4.44, 16.85], [0.0, 1.78, 16.85], [3.08, 1.78, 18.74], [1.54, 4.44, 18.74], [0.0, 1.78, 18.74], [-1.54, 4.44, 18.74], [0.0, 0.0, 19.36], [-1.54, 2.66, 19.36], [3.08, 0.0, 19.36], [1.54, 2.66, 19.36], [-1.54, 2.66, 21.25], [-3.08, 5.33, 21.25], [1.54, 2.66, 21.25], [0.0, 5.33, 21.25], [1.54, 0.89, 21.88], [0.0, 3.55, 21.88], [4.61, 0.89, 21.88], [3.08, 3.55, 21.88], [0.01, 3.56, 23.77], [1.54, 0.89, 23.74], [3.06, 3.56, 23.77], [4.61, 0.87, 23.77], [3.07, 1.77, 24.34], [1.54, 4.44, 24.52], [0.01, 1.77, 24.34], [-1.54, 4.45, 24.34], [1.54, 4.44, 26.54], [3.15, 1.82, 26.21], [-1.54, 4.36, 26.21], [-0.07, 1.82, 26.21], [4.61, 2.66, 26.8], [0.1, 0.06, 26.94], [1.54, 2.55, 26.94], [2.98, 0.06, 26.94], [1.54, 0.89, 27.85], [0.51, 2.65, 55.1], [1.53, 0.88, 53.32], [0.51, 2.65, 51.53], [1.53, 0.88, 48.04], [0.5, 2.66, 46.24], [1.53, 0.89, 44.45], [0.5, 2.66, 40.93], [1.53, 0.88, 39.14], [0.51, 2.66, 37.35], [1.53, 0.88, 33.69], [0.39, 2.82, 32.04], [1.53, 0.88, 30.49], [3.58, 4.43, 55.1], [4.61, 2.66, 53.32], [3.58, 4.43, 51.53], [4.61, 2.66, 48.04], [3.58, 4.44, 46.24], [4.6, 2.66, 44.45], [3.58, 4.43, 40.93], [4.61, 2.66, 39.14], [3.58, 4.44, 37.35], [4.61, 2.66, 33.92], [3.5, 4.26, 32.04], [4.61, 2.66, 30.13], [3.58, 0.88, 55.1], [1.53, 4.43, 53.32], [3.58, 0.88, 51.53], [1.53, 4.44, 48.04], [3.58, 0.89, 46.24], [1.53, 4.44, 44.45], [3.58, 0.88, 40.93], [1.53, 4.43, 39.14], [3.58, 0.88, 37.35], [1.53, 4.44, 33.89], [3.78, 0.9, 32.04], [1.53, 4.44, 30.17]], "largest_force_eV_per_A": 0.027}, "notes_on_the_results": {"warnings": ["The slab of SiC carries a field, by which its levels are put 0.62 eV higher at the interface than in its middle. The values are less sure for that.", "Alone, the slab of SiC has states deep in its gap, as a face that isn't fully reconstructed does. Its bare levels, the dipole and the work may therefore be far from a real surface's, and so may the line-up where the crystals hardly bond.", "The joined cell has rearranged, moving an atom of Si in SiC by 2.0 Å, and another search could end elsewhere.", "Alone, the slab of SiC has rearranged, moving an atom of Si by 2.0 Å. Its bare levels are that slab's, and the work is measured against it."]}, "run_times": ["structure search with the learned potential PET-MAD and D3 (108 atoms): 283 s on 16 vCPUs (Intel Xeon).", "r²SCAN+rVV10 potentials and edges of a bulk crystal in our DFT code, 2 runs (2 to 6 atoms): 4 to 6 s each on 16 vCPUs (AMD EPYC, Intel Xeon).", "HSE06 band edges of a bulk crystal in our DFT code, 2 runs (2 to 6 atoms): 8 to 31 s each on 16 vCPUs (Intel Xeon).", "r²SCAN+rVV10 relaxation of a slab in our DFT code, 5 runs (36 to 108 atoms): 26 to 510 s each on 16 vCPUs (AMD EPYC).", "r²SCAN+rVV10 single point of a slab in our DFT code, 5 runs (36 to 108 atoms): 29 to 320 s each on 16 vCPUs (AMD EPYC, Intel Xeon)."]}